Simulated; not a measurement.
{"formula": "Mg3Ir4Si", "space_group": "I4/mmm", "property": "orbital make-up of the electronic states", "method": {"name": "r²SCAN, with Löwdin's projections of the states", "program": "our DFT code", "known_error": "In our tests on 61 crystals, our DFT code and VASP agreed within 0.05 eV on a centre and 1 point on a share nine times in ten, but another choice of orbitals often changes a share by 10 to 60% of itself, and typically moves a centre by 0.1 eV, or by 0.3 for an early metal's d and 0.7 for a metal's p."}, "notes": ["Our DFT code projects the states on free atoms' orbitals, made orthogonal by Löwdin's method, and our own script averages over energy, so counts and shares are approximate.", "A shell's centre is the mean energy of the middle 80% of its filled states, over all its element's atoms, and its marks are the means around their 10% and 90% points. Its count includes its share of the bonds, so a formally empty shell has one too.", "Energies are from the Fermi level, and states are counted down to −12 eV, or −17 for Si 3p. A shell may have gaps between its marks, so its centre is a mean and needn't be a level. Weight in a distant band can pull a mark far out, and the centre too.", "Densities of states are of both spins, and are converged to about 5%, except beside narrow peaks and in dips. Those at the Fermi level are averaged over about 0.1 eV, so beside a steep edge they take in its tail.", "The rest of the states lies in shells that aren't named, such as most elements' outer s, or in no orbital, as between the atoms. Most metals' empty p shells aren't projected on, so their neighbours' counts and shares take in part of that weight.", "These states are calculated without spin–orbit coupling, which would split Ir 5d."], "structure": {"cell": {"a": 4.268, "c": 12.292}, "sites": [["Mg", "2a", 0, 0, 0], ["Mg", "4e", 0, 0, 0.2479], ["Ir", "8g", 0, 0.5, 0.1177], ["Si", "2b", 0, 0, 0.5]], "relaxed_in": "r²SCAN", "starting_structure": "a guess, made by putting other elements into another crystal's structure, and relaxing or resizing it with learned potentials"}, "values": {"filled_shells": {"Ir 5d": {"electrons_per_atom": 8.4, "centre_eV": -2.52, "lower_mark_eV": -4.8, "upper_mark_eV": -0.8}, "Si 3p": {"electrons_per_atom": 2.9, "centre_eV": -4.81, "lower_mark_eV": -7.0, "upper_mark_eV": -1.3}}, "states_at_the_fermi_level_per_eV_per_atom": 0.25, "mean_states_per_eV_per_atom_in_ranges_from_the_fermi_level": {"−1.5 to 0 eV": 0.93, "−0.3 to 0 eV": 0.39, "0 to 0.3 eV": 0.22, "0 to 1.5 eV": 0.16}, "shares_at_the_fermi_level_percent": {"Ir 5d": 58, "Si 3p": 9, "the rest": 32}, "states_at_the_fermi_level_per_eV_per_atom_of_its_element": {"Ir 5d": 0.3, "Si 3p": 0.19}}, "ground_state": {"method": "r²SCAN", "program": "our DFT code", "energy_above_hull_meV_per_atom": 23, "magnetic_order": "none"}, "notes_on_the_results": {"notes": ["Within 1.5 eV of the Fermi level the density of states, per eV and atom and averaged over about 0.1 eV, is highest (1.48) at −1.45 eV. It stays above half of that from −2.68 to −0.43 eV, which reaches beyond those 1.5 eV. Within 1.5 eV of the Fermi level it is lowest (0.11) at +1.20 eV."]}, "run_times": {"this_property": ["Our DFT code, r²SCAN single point with density of states (8 atoms, 9×9×9 k-mesh, 16×16×16 k-mesh for the density of states): 15 s on 16 vCPUs (AMD EPYC)."]}}